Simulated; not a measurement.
{"property": "energy of slip along a plane", "host": "Re", "host_structure": "hcp", "slip": "slip by 1/3[-1 2 -1 0] on (1 0 -1 1)", "series": ["The slip by 1/3[-1 2 -1 0] on (1 0 -1 1) in hcp crystals", "Slip in hcp Re"], "definition": "It's the generalised stacking-fault energy: the excess over the perfect crystal, for each unit of area, as the crystal above a plane slips on that below. Its highest value is the unstable fault energy, and isn't a dislocation's Peierls barrier. On the straight path the atoms and the cell relax only along the normal. Its second half mirrors its first. On the free path they also relax sideways, at right angles to the vector. No atom relaxes along the vector, and the plane keeps its smallest cell, so a lower route may exist.", "method": "r²SCAN, with plane waves and PAW, in a leaning periodic cell of 20 atoms with no vacuum, and one slip plane in its 21 Å. The learned potential PET-MAD mapped 121 shifts, up to 1.0 Å to either side of the straight path. Its lowest route gave the free path's starts. The plane waves faded out smoothly about a cutoff of 420 eV, with Gaussian smearing of 0.2 eV, and energies are taken to zero width. It was relaxed on 12×6×2 (generalised) k-points, and its energy is on 20×11×2. The DFT code's search for lower electronic states ran on each final structure, and included magnetic ones. PBEsol, RPBE and LDA repeated the highest points as single points on r²SCAN's structures, at 330, 330 and 330 eV. The structures were scaled by 0.997 for PBEsol, 1.009 for RPBE and 0.992 for LDA, which brings the pure host to that functional's own volume. There is no spin–orbit coupling, and no vibration or temperature. Neighbours are listed out to 3.34 Å, or to 1.22 times the nearest one's distance if that is more.", "known_errors": "The energy of slip hasn't been checked against measurements. Cells half as long again moved six curves' tops by 0.3% on average. A search on a wider grid, with about four times the points, found no lower unbroken path for any of 20 curves drawn at random.", "geometry_r2SCAN": {"vector_in_the_printed_cells_ang": [-2.759, 0.0, 0.0], "its_length_ang": 2.759, "gap_between_the_atomic_planes_ang": 1.755}, "straight_path": {"highest_energy_mJ_per_m2": {"r2SCAN": 1760, "PBEsol": 1816, "RPBE": 1643, "LDA": 1825}, "agreement": "The methods agree on the sign. They span 182, or 10% of their mean size.", "its_share_of_the_vector": 0.5, "steepest_slope_r2SCAN_GPa": 20.48, "curve_r2SCAN": {"share_of_the_vector": [0.1, 0.2, 0.3, 0.4, 0.5], "energy_mJ_per_m2": [252, 785, 1298, 1640, 1760], "restoring_stress_GPa": [16.21, 20.19, 15.94, 8.56, 0.0], "expansion_along_the_normal_ang": [0.02, 0.07, 0.12, 0.15, 0.16], "shortest_distance_across_the_plane_ang": ["Re–Re 2.64", "Re–Re 2.61", "Re–Re 2.58", "Re–Re 2.56", "Re–Re 2.56"]}, "at_the_highest_point_r2SCAN": {"on_the_coarser_mesh_mJ_per_m2": 1775, "nearest_inequivalent_atoms": [{"element": "Re", "height_ang": -5.17, "neighbours_ang": "1 Re at 2.733, 3 Re at 2.739, 2 Re at 2.746, 6 Re at 2.759", "bader_charge_e": 0.0}, {"element": "Re", "height_ang": -3.41, "neighbours_ang": "1 Re at 2.672, 3 Re at 2.740, 2 Re at 2.746, 4 Re at 2.757, 2 Re at 2.786", "bader_charge_e": 0.01}, {"element": "Re", "height_ang": -3.06, "neighbours_ang": "2 Re at 2.705, 1 Re at 2.733, 3 Re at 2.740, 4 Re at 2.760, 2 Re at 2.768", "bader_charge_e": -0.02}, {"element": "Re", "height_ang": -1.27, "neighbours_ang": "1 Re at 2.557, 3 Re at 2.729, 2 Re at 2.759, 2 Re at 2.768, 2 Re at 2.786, 2 Re at 3.129", "bader_charge_e": 0.01}, {"element": "Re", "height_ang": -1.03, "neighbours_ang": "1 Re at 2.557, 1 Re at 2.600, 1 Re at 2.672, 2 Re at 2.705, 3 Re at 2.729, 2 Re at 2.759", "bader_charge_e": -0.02}], "cell_ang": [[2.759, 0.0, 0.0], [1.379, 5.06, 0.0], [-1.379, 1.159, 21.218]], "atoms_ang": ["Re 1.379 2.863 0.902", "Re 2.759 0.521 1.248", "Re 2.759 3.991 3.011", "Re 1.379 1.649 3.355", "Re 1.379 5.119 5.120", "Re 2.759 2.777 5.459", "Re 1.379 1.186 7.223", "Re 1.379 3.905 7.568", "Re 0.000 2.314 9.365", "Re 2.759 5.033 9.603", "Re 2.759 3.442 11.660", "Re 1.379 1.100 11.897", "Re 1.379 4.570 13.695", "Re 0.000 2.228 14.040", "Re 2.759 5.698 15.803", "Re 1.379 3.356 16.143", "Re 0.000 1.766 17.908", "Re 0.000 4.484 18.252", "Re 1.379 2.894 20.015", "Re 1.379 5.612 20.361"]}}, "free_path": {"highest_energy_mJ_per_m2": {"r2SCAN": 1205, "PBEsol": 1277, "RPBE": 1150, "LDA": 1274}, "agreement": "The methods agree on the sign. They span 127, or 10% of their mean size.", "its_share_of_the_vector": 0.5, "curve_r2SCAN": {"share_of_the_vector": [0.1, 0.2, 0.3, 0.4, 0.5, 0.6, 0.7, 0.8, 0.9], "energy_mJ_per_m2": [249, 742, 1060, 1184, 1205, 1183, 1060, 743, 251], "restoring_stress_GPa": [15.89, 15.95, 7.59, 2.06, -0.01, -2.05, -7.58, -15.94, -15.92], "expansion_along_the_normal_ang": [0.02, 0.07, 0.1, 0.11, 0.11, 0.11, 0.1, 0.07, 0.02], "move_to_the_side_ang": [0.0, -0.17, -0.36, -0.49, -0.54, -0.49, -0.36, -0.17, 0.0], "shortest_distance_across_the_plane_ang": ["Re–Re 2.65", "Re–Re 2.54", "Re–Re 2.45", "Re–Re 2.41", "Re–Re 2.40", "Re–Re 2.41", "Re–Re 2.45", "Re–Re 2.54", "Re–Re 2.65"]}, "at_the_highest_point_r2SCAN": {"on_the_coarser_mesh_mJ_per_m2": 1213, "nearest_inequivalent_atoms": [{"element": "Re", "height_ang": -5.48, "neighbours_ang": "1 Re at 2.729, 3 Re at 2.741, 2 Re at 2.746, 4 Re at 2.761, 2 Re at 2.768", "bader_charge_e": 0.0}, {"element": "Re", "height_ang": -5.15, "neighbours_ang": "2 Re at 2.729, 2 Re at 2.736, 4 Re at 2.747, 4 Re at 2.757", "bader_charge_e": 0.0}, {"element": "Re", "height_ang": -3.38, "neighbours_ang": "1 Re at 2.614, 1 Re at 2.682, 2 Re at 2.736, 4 Re at 2.761, 2 Re at 2.788, 2 Re at 2.833", "bader_charge_e": 0.02}, {"element": "Re", "height_ang": -3.04, "neighbours_ang": "1 Re at 2.682, 2 Re at 2.720, 1 Re at 2.741, 2 Re at 2.748, 2 Re at 2.759, 2 Re at 2.764, 2 Re at 2.788", "bader_charge_e": -0.02}, {"element": "Re", "height_ang": -1.19, "neighbours_ang": "2 Re at 2.705, 1 Re at 2.724, 1 Re at 2.741, 2 Re at 2.759, 2 Re at 2.764, 2 Re at 2.833, 2 Re at 2.849", "bader_charge_e": -0.01}, {"element": "Re", "height_ang": -1.04, "neighbours_ang": "1 Re at 2.396, 1 Re at 2.614, 2 Re at 2.705, 3 Re at 2.721, 1 Re at 2.741, 2 Re at 2.759", "bader_charge_e": 0.0}], "cell_ang": [[2.759, 0.0, 0.0], [1.379, 5.06, 0.0], [-1.379, 1.697, 21.167]], "atoms_ang": ["Re 1.379 2.785 1.057", "Re 2.759 0.444 1.403", "Re 2.759 3.910 3.167", "Re 1.379 1.561 3.511", "Re 1.379 5.046 5.281", "Re 2.759 2.694 5.610", "Re 1.379 1.131 7.383", "Re 1.379 3.792 7.718", "Re 0.000 2.279 9.575", "Re 2.759 5.016 9.717", "Re 2.759 3.842 11.806", "Re 1.379 1.519 11.949", "Re 1.379 5.067 13.805", "Re 0.000 2.667 14.141", "Re 2.759 6.165 15.913", "Re 1.379 3.813 16.242", "Re 0.000 2.237 18.012", "Re 0.000 4.949 18.357", "Re 1.379 3.354 20.120", "Re 1.379 6.074 20.466"]}}, "perfect_crystal_r2SCAN": {"space_group": "P6_3/mmc (194)", "unstrained_cell_to_which_the_indices_refer": {"a_ang": 2.759, "b_ang": 2.759, "c_ang": 4.461, "alpha": 90.0, "beta": 90.0, "gamma": 120.0}, "bulk_modulus_at_fixed_shape_and_sites_GPa": 387, "atoms": [{"element": "Re", "neighbours_ang": "6 Re at 2.741, 6 Re at 2.759", "bader_charge_e": 0.0}]}, "run_times": ["r²SCAN relaxation of the perfect crystal, in the DFT code (2 atoms): 23 s on 8 vCPUs (AMD EPYC).", "a search of paths of slip on the learned potential PET-MAD (12 atoms): 26 s on 16 vCPUs (AMD EPYC).", "r²SCAN single points of the perfect crystal, in the DFT code (20 atoms): 483 s on 8 vCPUs (Intel Xeon).", "r²SCAN relaxations and single points along a slip, in the DFT code, 3 runs (20 atoms): 1,145 to 8,914 s each on 16 vCPUs (Intel Xeon, Intel Xeon Platinum 8259CL).", "PBEsol search for the perfect crystal's volume, in the DFT code (2 atoms): 11 s on 8 vCPUs (AMD EPYC).", "PBEsol single points on r²SCAN's structures, in the DFT code (20 atoms): 1,465 s on 16 vCPUs (Intel Xeon Platinum 8259CL).", "RPBE search for the perfect crystal's volume, in the DFT code (2 atoms): 14 s on 8 vCPUs (AMD EPYC).", "RPBE single points on r²SCAN's structures, in the DFT code (20 atoms): 916 s on 16 vCPUs (AMD EPYC 9755).", "LDA search for the perfect crystal's volume, in the DFT code (2 atoms): 24 s on 8 vCPUs (Intel Xeon).", "LDA single points on r²SCAN's structures, in the DFT code (20 atoms): 372 s on 16 vCPUs (AMD EPYC)."]}